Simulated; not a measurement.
{"formula": "Ba2MoO5", "space_group": "Pna2_1", "property": "Raman spectrum", "method": {"name": "harmonic modes at Γ, from force constants, Born charges and Raman tensors by perturbation theory in r²SCAN, with Placzek's formula for a powder's areas at 532 nm and 300 K, off resonance", "program": "The DFT code, with our own scripts for the modes, their symmetries and their areas", "known_error": "In our tests on 40 insulators, half of 110 measured Raman lines were met within 1.4%, and nine in ten within 7%; the line of largest area was the one that is measured strongest in 8 of 10 crystals (whose spectra we took from memory), and no efficiency was set against a measured one."}, "notes": ["Strongest means of largest area. Widths aren't calculated, and a narrow line may stand taller.", "Only a few kinds of bond are examined in naming a mode's motion, so it may also stretch others.", "Stability away from Γ wasn't calculated.", "The remaining notes are on the crystal's structure and ground state.", "In a wide-gap oxide of Ti, V, Nb, Ta, Mo or W, the gap in r²SCAN is typically 0 to 15% below the measured edge of absorption, by our tests."], "values": {"lines_allowed_by_symmetry": 93, "strongest_line_cm-1": 814, "strongest_line_percent_of_area": 16, "strongest_line_efficiency_1e-9_per_cm_per_sr": 270, "total_efficiency_1e-9_per_cm_per_sr": 1700, "lines": [{"frequency_cm-1": 38, "symmetry": "A2", "area_percent_of_strongest": null, "kinetic_energy_and_motion": "Ba 65%, O 21%"}, {"frequency_cm-1": 51, "symmetry": "B2", "area_percent_of_strongest": "<1", "kinetic_energy_and_motion": "Ba 79%"}, {"frequency_cm-1": 56, "symmetry": "A1", "area_percent_of_strongest": 34, "kinetic_energy_and_motion": "Ba 86%"}, {"frequency_cm-1": 61, "symmetry": "A2", "area_percent_of_strongest": "<1", "kinetic_energy_and_motion": "Ba 57%, O 23%, Mo 20%"}, {"frequency_cm-1": 69, "symmetry": "A1", "area_percent_of_strongest": 7, "kinetic_energy_and_motion": "Ba 94%"}, {"frequency_cm-1": 69, "symmetry": "B1", "area_percent_of_strongest": 2, "kinetic_energy_and_motion": "Ba 93%"}, {"frequency_cm-1": 72, "symmetry": "B2", "area_percent_of_strongest": "<1", "kinetic_energy_and_motion": "Ba 78%"}, {"frequency_cm-1": 77, "symmetry": "A2", "area_percent_of_strongest": "<1", "kinetic_energy_and_motion": "Ba 83%"}, {"frequency_cm-1": 78, "symmetry": "B1", "area_percent_of_strongest": "<1", "kinetic_energy_and_motion": "Ba 79%"}, {"frequency_cm-1": 84, "symmetry": "B1", "area_percent_of_strongest": 10, "kinetic_energy_and_motion": "Ba 80%"}, {"frequency_cm-1": 88, "symmetry": "A2", "area_percent_of_strongest": "<1", "kinetic_energy_and_motion": "Ba 85%"}, {"frequency_cm-1": 89, "symmetry": "B1", "area_percent_of_strongest": "<1", "kinetic_energy_and_motion": "Ba 84%"}, {"frequency_cm-1": 94, "symmetry": "A1", "area_percent_of_strongest": 38, "kinetic_energy_and_motion": "Ba 76%"}, {"frequency_cm-1": 97, "symmetry": "B2", "area_percent_of_strongest": 7, "kinetic_energy_and_motion": "Ba 90%"}, {"frequency_cm-1": 100, "symmetry": "A1", "area_percent_of_strongest": 13, "kinetic_energy_and_motion": "Ba 81%"}, {"frequency_cm-1": 103, "symmetry": "B2", "area_percent_of_strongest": "<1", "kinetic_energy_and_motion": "O 38%, Mo 37%, Ba 25%; shifts MoO₅ groups"}, {"frequency_cm-1": 103, "symmetry": "B1", "area_percent_of_strongest": 2, "kinetic_energy_and_motion": "Ba 89%"}, {"frequency_cm-1": 109, "symmetry": "A1", "area_percent_of_strongest": 7, "kinetic_energy_and_motion": "O 45%, Ba 44%"}, {"frequency_cm-1": 111, "symmetry": "A2", "area_percent_of_strongest": 1, "kinetic_energy_and_motion": "O 59%, Ba 33%"}, {"frequency_cm-1": 113, "symmetry": "A1", "area_percent_of_strongest": 1, "kinetic_energy_and_motion": "Ba 59%, O 40%"}, {"frequency_cm-1": 115, "symmetry": "B2", "area_percent_of_strongest": "<1", "kinetic_energy_and_motion": "Ba 96%"}, {"frequency_cm-1": 119, "symmetry": "A2", "area_percent_of_strongest": 3, "kinetic_energy_and_motion": "Ba 57%, O 30%"}, {"frequency_cm-1": 119, "symmetry": "B1", "area_percent_of_strongest": 3, "kinetic_energy_and_motion": "Ba 48%, O 26%, Mo 26%"}, {"frequency_cm-1": 120, "symmetry": "A2", "area_percent_of_strongest": 1, "kinetic_energy_and_motion": "Ba 50%, O 32%, Mo 18%"}, {"frequency_cm-1": 127, "symmetry": "B2", "area_percent_of_strongest": 5, "kinetic_energy_and_motion": "Ba 75%, O 17%"}, {"frequency_cm-1": 128, "symmetry": "A1", "area_percent_of_strongest": 12, "kinetic_energy_and_motion": "O 48%, Ba 34%, Mo 18%"}, {"frequency_cm-1": 137, "symmetry": "A2", "area_percent_of_strongest": "<1", "kinetic_energy_and_motion": "O 39%, Ba 34%, Mo 27%"}, {"frequency_cm-1": 138, "symmetry": "A1", "area_percent_of_strongest": 11, "kinetic_energy_and_motion": "O 49%, Mo 30%, Ba 21%"}, {"frequency_cm-1": 141, "symmetry": "B1", "area_percent_of_strongest": 2, "kinetic_energy_and_motion": "O 44%, Mo 31%, Ba 25%"}, {"frequency_cm-1": 142, "symmetry": "B2", "area_percent_of_strongest": 1, "kinetic_energy_and_motion": "O 42%, Ba 34%, Mo 25%"}, {"frequency_cm-1": 142, "symmetry": "A2", "area_percent_of_strongest": "<1", "kinetic_energy_and_motion": "Ba 81%"}, {"frequency_cm-1": 148, "symmetry": "A1", "area_percent_of_strongest": 4, "kinetic_energy_and_motion": "O 67%, Ba 22%"}, {"frequency_cm-1": 153, "symmetry": "B2", "area_percent_of_strongest": 1, "kinetic_energy_and_motion": "Ba 42%, O 35%, Mo 23%"}, {"frequency_cm-1": 156, "symmetry": "B1", "area_percent_of_strongest": "<1", "kinetic_energy_and_motion": "O 55%, Mo 28%, Ba 17%"}, {"frequency_cm-1": 158, "symmetry": "A2", "area_percent_of_strongest": "<1", "kinetic_energy_and_motion": "Ba 39%, O 36%, Mo 25%"}, {"frequency_cm-1": 165, "symmetry": "B2", "area_percent_of_strongest": 1, "kinetic_energy_and_motion": "O 87%; turns MoO₅ groups"}, {"frequency_cm-1": 168, "symmetry": "A1", "area_percent_of_strongest": 14, "kinetic_energy_and_motion": "O 58%, Mo 26%, Ba 16%"}, {"frequency_cm-1": 170, "symmetry": "B1", "area_percent_of_strongest": 3, "kinetic_energy_and_motion": "O 83%; turns MoO₅ groups"}, {"frequency_cm-1": 179, "symmetry": "A2", "area_percent_of_strongest": "<1", "kinetic_energy_and_motion": "O 82%; turns MoO₅ groups"}, {"frequency_cm-1": 180, "symmetry": "B1", "area_percent_of_strongest": "<1", "kinetic_energy_and_motion": "O 68%, Mo 24%; turns MoO₅ groups"}, {"frequency_cm-1": 185, "symmetry": "B2", "area_percent_of_strongest": "<1", "kinetic_energy_and_motion": "O 81%"}, {"frequency_cm-1": 227, "symmetry": "B2", "area_percent_of_strongest": 7, "kinetic_energy_and_motion": "O 98%"}, {"frequency_cm-1": 233, "symmetry": "A1", "area_percent_of_strongest": 7, "kinetic_energy_and_motion": "O 98%; bends MoO₅ groups"}, {"frequency_cm-1": 235, "symmetry": "A2", "area_percent_of_strongest": 9, "kinetic_energy_and_motion": "O 97%; bends MoO₅ groups"}, {"frequency_cm-1": 236, "symmetry": "B1", "area_percent_of_strongest": 6, "kinetic_energy_and_motion": "O 96%; bends MoO₅ groups"}, {"frequency_cm-1": 261, "symmetry": "B1", "area_percent_of_strongest": 2, "kinetic_energy_and_motion": "O 95%; turns MoO₅ groups"}, {"frequency_cm-1": 265, "symmetry": "A2", "area_percent_of_strongest": 2, "kinetic_energy_and_motion": "O 79%, Mo 20%"}, {"frequency_cm-1": 265, "symmetry": "B2", "area_percent_of_strongest": 2, "kinetic_energy_and_motion": "O 96%"}, {"frequency_cm-1": 266, "symmetry": "A1", "area_percent_of_strongest": 2, "kinetic_energy_and_motion": "O 78%, Mo 21%"}, {"frequency_cm-1": 272, "symmetry": "A1", "area_percent_of_strongest": 23, "kinetic_energy_and_motion": "O 63%, Mo 35%; bends MoO₅ groups"}, {"frequency_cm-1": 277, "symmetry": "A2", "area_percent_of_strongest": 1, "kinetic_energy_and_motion": "O 65%, Mo 34%; bends MoO₅ groups"}, {"frequency_cm-1": 283, "symmetry": "A2", "area_percent_of_strongest": "<1", "kinetic_energy_and_motion": "O 80%, Mo 18%; bends MoO₅ groups"}, {"frequency_cm-1": 289, "symmetry": "A1", "area_percent_of_strongest": 19, "kinetic_energy_and_motion": "O 90%; bends MoO₅ groups"}, {"frequency_cm-1": 326, "symmetry": "B2", "area_percent_of_strongest": 2, "kinetic_energy_and_motion": "O 80%, Mo 19%; bends MoO₅ groups"}, {"frequency_cm-1": 327, "symmetry": "A1", "area_percent_of_strongest": 39, "kinetic_energy_and_motion": "O 95%; bends MoO₅ groups"}, {"frequency_cm-1": 331, "symmetry": "B1", "area_percent_of_strongest": 4, "kinetic_energy_and_motion": "O 79%, Mo 20%; bends MoO₅ groups"}, {"frequency_cm-1": 335, "symmetry": "A2", "area_percent_of_strongest": 15, "kinetic_energy_and_motion": "O 98%; bends MoO₅ groups"}, {"frequency_cm-1": 343, "symmetry": "B2", "area_percent_of_strongest": 25, "kinetic_energy_and_motion": "O 97%; bends MoO₅ groups"}, {"frequency_cm-1": 345, "symmetry": "B1", "area_percent_of_strongest": 7, "kinetic_energy_and_motion": "O 94%; bends MoO₅ groups"}, {"frequency_cm-1": 362, "symmetry": "B1", "area_percent_of_strongest": 1, "kinetic_energy_and_motion": "O 68%, Mo 31%; bends MoO₅ groups"}, {"frequency_cm-1": 366, "symmetry": "B2", "area_percent_of_strongest": 1, "kinetic_energy_and_motion": "O 68%, Mo 31%; bends MoO₅ groups"}, {"frequency_cm-1": 378, "symmetry": "B2", "area_percent_of_strongest": 4, "kinetic_energy_and_motion": "O 74%, Mo 26%; bends MoO₅ groups"}, {"frequency_cm-1": 382, "symmetry": "A1", "area_percent_of_strongest": 15, "kinetic_energy_and_motion": "O 86%; bends MoO₅ groups"}, {"frequency_cm-1": 395, "symmetry": "A1", "area_percent_of_strongest": 7, "kinetic_energy_and_motion": "O 83%, Mo 16%; bends MoO₅ groups"}, {"frequency_cm-1": 399, "symmetry": "A2", "area_percent_of_strongest": 1, "kinetic_energy_and_motion": "O 89%; bends MoO₅ groups"}, {"frequency_cm-1": 399, "symmetry": "B1", "area_percent_of_strongest": "<1", "kinetic_energy_and_motion": "O 92%; bends MoO₅ groups"}, {"frequency_cm-1": 401, "symmetry": "A2", "area_percent_of_strongest": 3, "kinetic_energy_and_motion": "O 84%; bends MoO₅ groups"}, {"frequency_cm-1": 413, "symmetry": "B1", "area_percent_of_strongest": 1, "kinetic_energy_and_motion": "O 98%; bends MoO₅ groups"}, {"frequency_cm-1": 429, "symmetry": "B2", "area_percent_of_strongest": "<1", "kinetic_energy_and_motion": "O 97%; bends MoO₅ groups"}, {"frequency_cm-1": 451, "symmetry": "A1", "area_percent_of_strongest": 4, "kinetic_energy_and_motion": "O 100%; bends MoO₅ groups"}, {"frequency_cm-1": 457, "symmetry": "A2", "area_percent_of_strongest": 3, "kinetic_energy_and_motion": "O 99%; bends MoO₅ groups"}, {"frequency_cm-1": 457, "symmetry": "B1", "area_percent_of_strongest": 1, "kinetic_energy_and_motion": "O 98%; bends MoO₅ groups"}, {"frequency_cm-1": 459, "symmetry": "B2", "area_percent_of_strongest": 3, "kinetic_energy_and_motion": "O 96%; bends MoO₅ groups"}, {"frequency_cm-1": 522, "symmetry": "B2", "area_percent_of_strongest": 1, "kinetic_energy_and_motion": "O 96%; stretches Mo–O antisymmetrically"}, {"frequency_cm-1": 528, "symmetry": "A1", "area_percent_of_strongest": 10, "kinetic_energy_and_motion": "O 97%; stretches Mo–O antisymmetrically"}, {"frequency_cm-1": 532, "symmetry": "B1", "area_percent_of_strongest": 3, "kinetic_energy_and_motion": "O 96%; stretches Mo–O antisymmetrically"}, {"frequency_cm-1": 533, "symmetry": "A2", "area_percent_of_strongest": 11, "kinetic_energy_and_motion": "O 94%; stretches Mo–O antisymmetrically"}, {"frequency_cm-1": 558, "symmetry": "A2", "area_percent_of_strongest": "<1", "kinetic_energy_and_motion": "O 88%; stretches Mo–O antisymmetrically"}, {"frequency_cm-1": 564, "symmetry": "A1", "area_percent_of_strongest": 8, "kinetic_energy_and_motion": "O 86%; stretches Mo–O antisymmetrically"}, {"frequency_cm-1": 576, "symmetry": "B2", "area_percent_of_strongest": 2, "kinetic_energy_and_motion": "O 87%; stretches Mo–O antisymmetrically"}, {"frequency_cm-1": 620, "symmetry": "A1", "area_percent_of_strongest": 5, "kinetic_energy_and_motion": "O 87%; stretches Mo–O antisymmetrically"}, {"frequency_cm-1": 625, "symmetry": "B1", "area_percent_of_strongest": 3, "kinetic_energy_and_motion": "O 88%; stretches Mo–O antisymmetrically"}, {"frequency_cm-1": 640, "symmetry": "B2", "area_percent_of_strongest": 3, "kinetic_energy_and_motion": "O 87%; stretches Mo–O antisymmetrically"}, {"frequency_cm-1": 646, "symmetry": "A2", "area_percent_of_strongest": 1, "kinetic_energy_and_motion": "O 87%; stretches Mo–O antisymmetrically"}, {"frequency_cm-1": 684, "symmetry": "B1", "area_percent_of_strongest": 2, "kinetic_energy_and_motion": "O 79%, Mo 20%; stretches Mo–O antisymmetrically"}, {"frequency_cm-1": 701, "symmetry": "A1", "area_percent_of_strongest": 6, "kinetic_energy_and_motion": "O 86%; stretches Mo–O antisymmetrically"}, {"frequency_cm-1": 716, "symmetry": "B1", "area_percent_of_strongest": 7, "kinetic_energy_and_motion": "O 88%; stretches Mo–O antisymmetrically"}, {"frequency_cm-1": 727, "symmetry": "B2", "area_percent_of_strongest": 4, "kinetic_energy_and_motion": "O 86%; stretches Mo–O antisymmetrically"}, {"frequency_cm-1": 729, "symmetry": "A2", "area_percent_of_strongest": 5, "kinetic_energy_and_motion": "O 87%; stretches Mo–O antisymmetrically"}, {"frequency_cm-1": 814, "symmetry": "A1", "area_percent_of_strongest": 100, "kinetic_energy_and_motion": "O 94%; stretches Mo–O"}, {"frequency_cm-1": 817, "symmetry": "B2", "area_percent_of_strongest": 21, "kinetic_energy_and_motion": "O 96%; stretches Mo–O"}, {"frequency_cm-1": 820, "symmetry": "A2", "area_percent_of_strongest": 2, "kinetic_energy_and_motion": "O 93%; stretches Mo–O"}, {"frequency_cm-1": 823, "symmetry": "B1", "area_percent_of_strongest": 14, "kinetic_energy_and_motion": "O 95%; stretches Mo–O"}], "optical_modes_by_where_symmetry_allows_them": {"Raman": "24A2", "Raman and infrared": "23A1 + 23B1 + 23B2"}, "mean_electronic_permittivity": 4.29}, "structure": {"cell": {"a": 7.474, "b": 11.373, "c": 5.825}, "sites": [["Ba", "4a", 0.0228, 0.2123, 0.0045], ["Ba", "4a", 0.1898, 0.4158, 0.5], ["Mo", "4a", 0.1894, 0.0692, 0.5054], ["O", "4a", 0.0138, 0.0029, 0.7158], ["O", "4a", 0.0354, 0.1958, 0.4754], ["O", "4a", 0.1638, 0.6192, 0.2282], ["O", "4a", 0.182, 0.6138, 0.7467], ["O", "4a", 0.2249, 0.4101, 0.9716]], "relaxed_in": "r²SCAN", "starting_structure": "a guess, made by putting other elements into another crystal's structure, and relaxing or resizing it with learned potentials"}, "ground_state": {"method": "r²SCAN", "program": "dft", "energy_above_hull_meV_per_atom": 0, "magnetic_order": "none"}, "notes_on_the_results": {"notes": ["Its lines under 50 cm⁻¹ aren't counted among the strongest, in the shares or in the efficiencies. They lie close to the laser's own line, and their areas go nearly as the inverse square of an unsure frequency. As calculated, and in percent of the strongest line above 50 cm⁻¹, the area is 2 at 38 cm⁻¹.", "In the vibration at 814 cm⁻¹, with the largest move of an atom taken as 0.1 Å, the first-order changes of length include +0.01 to +0.11 Å for Mo–O (1.79 to 1.95 Å long, and changing most at 1.79) and −0.09 to 0.00 Å for Ba–O (2.63 to 3.09 Å long, and changing most at 2.86).", "For the three strongest lines above 50 cm⁻¹, the sites with at least 15% of the kinetic energy are: O3 (61%) in the A1 line at 814 cm⁻¹; O2 (35%), O5 (22%) and O3 (22%) in the A1 line at 327 cm⁻¹; Ba1 (74%) in the A1 line at 94 cm⁻¹. An element's sites are numbered in the structure's order.", "Polar modes are given at their transverse frequencies, with only the Raman area that is scattered within about 15 cm⁻¹ of those. Their longitudinal and oblique waves scatter at other frequencies, up to 833 cm⁻¹, and are left out of the lines, the total and the shares."]}, "run_times": {"this_property": ["r²SCAN DFPT Γ-point phonons, permittivity and Born charges with their ground state (32 atoms, 16 k-points, further k-points of its own for the field's response): 2.2 min on 16 vCPUs (AMD EPYC).", "r²SCAN DFPT Raman tensors and χ⁽²⁾ with their ground state (32 atoms, 18 k-points, further k-points of its own for the field's response): 3.0 min on 16 vCPUs (AMD EPYC).", "Together these used 84 vCPU-minutes."]}}